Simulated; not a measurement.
{"material": "amorphous Ge₁₆Sb₁₄Se₇₀", "family": "chalcogenide glasses", "design": {"Ge": 16, "As": 0, "Sb": 14, "Si": 0, "Ga": 0, "chalcogens": {"Se": 100}}, "nominal_atomic_percent": {"Ge": 16, "Sb": 14, "Se": 70.0}, "method": "One small cell of this glass, which a learned potential quenched from the melt. r²SCAN-D3 in the DFT code relaxed the atoms without spin, in a cell whose volume the potential had set, and HSE06 was run on the result. A gap lies between a cell's highest filled and lowest empty levels at Γ. The gap without tail states leaves about four orbitals per hundred atoms out of each band. The formation energy is from the elements' crystals, with no correction. The quench is many orders of magnitude faster than any real melt's, and the glass has no hydrogen or pores, so a deposited film may be denser or lighter. This composition may crystallise or unmix when it is really melted. In tests r²SCAN-D3 lowered the potential's resting cells by 20 to 75 meV/atom, so the potential's structures are approximate.", "check_against_measurements": "None of these values has been checked against measurements.", "atoms_in_the_cell": {"Ge": 13, "Sb": 10, "Se": 55}, "shows_crystalline_order": false, "formation_energy_ev_per_atom": -0.142, "relaxation": {"converged": true, "steps": 11, "energy_change_ev": -1.402, "largest_force_left_ev_per_angstrom": 0.061}, "structure_from_the_learned_potential": {"cubic_cell_side_angstrom": 13.495, "positions_angstrom": {"Ge": [[0.624, 6.17, 5.971], [2.087, 10.853, 9.611], [5.559, 9.085, 13.315], [9.681, 10.631, 8.628], [6.422, 5.723, 6.431], [10.573, 0.04, 6.8], [0.922, 7.647, 8.726], [2.956, 13.086, 12.255], [7.502, 10.681, 10.784], [2.804, 2.422, 0.551], [8.791, 4.11, 0.001], [0.225, 9.942, 3.021], [9.694, 13.363, 3.301]], "Sb": [[9.076, 7.104, 8.56], [8.244, 7.741, 1.486], [7.53, 2.407, 3.155], [5.735, 8.327, 4.282], [13.081, 2.82, 7.094], [12.053, 7.258, 1.881], [6.171, 5.058, 11.569], [2.575, 3.872, 3.437], [10.163, 0.822, 11.347], [2.454, 0.701, 8.403]], "Se": [[12.595, 7.858, 10.246], [4.88, 1.057, 5.487], [3.769, 12.212, 0.816], [8.329, 8.414, 3.98], [0.118, 3.121, 2.706], [7.081, 1.847, 5.667], [12.351, 4.696, 5.399], [10.098, 2.185, 3.61], [10.51, 8.599, 0.355], [9.417, 12.087, 5.306], [3.085, 4.708, 0.998], [6.57, 3.294, 13.471], [8.674, 5.703, 11.744], [10.638, 2.651, 9.537], [5.047, 4.469, 7.96], [11.223, 12.286, 1.772], [13.316, 12.292, 2.85], [10.475, 2.43, 13.38], [7.226, 10.28, 0.928], [3.662, 1.828, 11.948], [0.055, 8.38, 6.678], [11.438, 12.216, 8.583], [4.88, 0.147, 7.654], [1.514, 11.913, 7.573], [3.822, 1.451, 2.416], [7.578, 0.869, 11.004], [7.475, 11.519, 8.561], [5.997, 8.852, 10.981], [3.371, 9.961, 0.201], [4.019, 11.982, 10.459], [0.299, 10.746, 11.17], [0.484, 8.781, 0.989], [12.455, 0.777, 5.615], [2.001, 2.255, 6.307], [3.434, 11.673, 4.192], [5.927, 8.004, 6.862], [8.745, 5.323, 6.688], [0.478, 1.902, 0.694], [2.936, 8.663, 9.372], [9.987, 8.974, 6.986], [2.281, 9.62, 4.267], [0.579, 12.923, 12.153], [9.712, 9.818, 10.888], [5.602, 6.959, 0.859], [7.573, 13.474, 2.227], [5.748, 5.386, 4.213], [1.625, 5.482, 8.04], [6.581, 3.505, 9.455], [11.824, 8.837, 3.943], [9.308, 1.836, 7.757], [11.395, 6.051, 9.265], [9.286, 5.198, 2.066], [7.17, 12.446, 12.362], [5.623, 11.068, 4.685], [1.976, 6.476, 4.074]]}}, "structure_relaxed_by_dft": {"cubic_cell_side_angstrom": 13.495, "positions_angstrom": {"Ge": [[0.606, 6.316, 5.895], [1.989, 10.955, 9.615], [5.602, 8.951, 13.34], [9.592, 10.551, 8.568], [6.348, 5.697, 6.521], [10.628, 13.477, 6.779], [0.826, 7.661, 8.681], [3.04, 13.099, 12.373], [7.512, 10.486, 10.794], [3.096, 2.515, 0.701], [8.921, 4.195, 13.419], [0.146, 10.165, 2.967], [9.693, 13.477, 3.285]], "Sb": [[9.048, 7.071, 8.53], [8.299, 7.649, 1.532], [7.191, 2.272, 2.936], [5.622, 8.003, 4.189], [12.979, 2.934, 7.161], [12.192, 7.219, 2.008], [6.278, 4.943, 11.426], [2.44, 4.194, 3.512], [10.157, 0.691, 11.488], [2.424, 0.828, 8.577]], "Se": [[12.632, 7.373, 10.342], [4.599, 1.305, 5.625], [3.876, 12.068, 0.903], [8.25, 8.286, 3.997], [0.127, 3.196, 2.668], [6.923, 1.618, 5.445], [12.557, 4.635, 5.201], [9.757, 2.273, 3.839], [10.484, 8.4, 0.44], [9.628, 12.032, 5.196], [3.31, 4.836, 1.149], [6.788, 3.194, 13.276], [8.688, 5.868, 11.749], [10.585, 2.374, 9.539], [5.023, 4.492, 8.114], [11.26, 12.643, 1.653], [13.321, 12.502, 2.75], [10.61, 2.563, 13.309], [7.292, 10.136, 0.904], [3.808, 1.828, 12.029], [13.365, 8.429, 6.667], [11.344, 12.117, 8.59], [4.84, 0.326, 7.728], [1.362, 12.104, 7.643], [4.198, 1.294, 2.339], [7.684, 0.579, 10.88], [7.332, 11.27, 8.563], [5.997, 8.671, 10.999], [3.437, 9.797, 0.259], [3.957, 12.039, 10.453], [0.362, 10.904, 11.334], [0.366, 8.922, 0.957], [12.537, 0.844, 5.722], [1.978, 2.436, 6.559], [3.599, 11.89, 4.094], [5.74, 7.978, 6.78], [8.686, 5.3, 6.669], [0.751, 2.263, 0.544], [2.773, 8.747, 9.452], [9.849, 8.927, 6.905], [2.124, 10.025, 4.446], [0.648, 13.098, 12.104], [9.749, 9.635, 10.75], [5.892, 6.814, 0.903], [7.646, 13.336, 2.111], [5.67, 5.298, 4.296], [1.659, 5.574, 7.904], [6.616, 3.351, 9.384], [11.849, 8.959, 3.932], [9.26, 1.708, 7.721], [11.356, 5.894, 9.041], [9.224, 5.207, 2.067], [7.315, 12.275, 12.381], [5.508, 11.124, 4.971], [1.843, 6.736, 3.931]]}}, "run_times": ["a learned potential's quench at 0.5 K/ps in LAMMPS, 4 melts to a run, 4 runs (400 atoms): 5,818 to 7,084 s each on 4 vCPUs (AMD EPYC).", "a learned potential's quench of 6 small cells in LAMMPS (82 atoms): 278 s on 4 vCPUs (AMD EPYC).", "r²SCAN-D3 relaxation, 6 runs (78 to 83 atoms): 193 to 375 s each on 16 vCPUs (AMD EPYC, Intel Xeon).", "r²SCAN-D3 single point, 6 runs (78 to 83 atoms): 11 to 40 s each on 16 vCPUs (AMD EPYC, Intel Xeon).", "HSE06 single point, 6 runs (78 to 83 atoms): 35 to 69 s each on 16 vCPUs (AMD EPYC, Intel Xeon)."]}